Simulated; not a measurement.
{"property": "how strain changes a point defect's energies", "host": "wurtzite GaN", "formula": "GaN", "defect": "Mg on a site of Ga paired with an interstitial Li", "symbol": "Mg_Ga–Li_i", "method": "Plane-wave PAW DFT, in a supercell of 156 sites with one k-point away from Γ, Gaussian smearing of 0.01 eV and no symmetry, at 0 K and without vibrations, dispersion or spin–orbit coupling. Each charge starts from its own lowest site, structure and spin, which a search of many sites, rebonded shapes and random moves had found in r²SCAN and HSE06, without strain and with an older build. HSE06 relaxed the atoms to 0.005 eV/Å without strain, and to 0.01 at each strain of the series. DD-r²SCAN and r²SCAN each moved the atoms again, without strain. Each method has its own lattice and elastic constants, and its cutoff's middle is 510 eV in HSE06, 570 eV in DD-r²SCAN and 570 eV in r²SCAN. DD-r²SCAN is a dielectric-dependent global hybrid on r²SCAN, whose 18.4% of exact exchange is the inverse of r²SCAN's optical permittivity. G₀W₀ gives only the slope of the host's gap, on r²SCAN's orbitals and lattice and among 6×6×2 k-points, and warned that its gap or screening isn't converged. Each relaxed cell was searched for lower electronic states. A strained one starts from the unstrained structure and magnetic order, so another form may come lower under strain. Dipoles come from the stress less the perfect supercell's, averaged over the defect's own symmetry.", "known_error": "Against measurements, and as a share of their mean size, HSE06 missed the volumes of 12 dopants in Si, Ge, GaAs and diamond by 20% on average, the pressure shifts of 16 levels in Si, Ge, GaAs and InP by 19%, and the traceless dipoles of 6 defects in Si and diamond by 26%, with every clear sign right. Most of those levels' shifts are largely the band's own. No other host was checked, and so no oxide or nitride.", "definitions": "Strain and stress are positive in tension. The conventional cell's a lies along x and its b in the plane of x and y, and tensors are listed as xx, yy, zz, yz, xz and xy. The elastic dipole is minus the formation energy's slope in the strain, with the atoms' chemical potentials fixed. The relaxation volume is that energy's slope in the pressure, where 1 Å³ is 6.24 meV/GPa. It's the crystal's change of volume at a fixed number of sites. An atom's listed neighbours are only its nearest, and may leave out bonds that are over about a tenth longer. Under biaxial strain the crystal is a film on the named plane with a free face, and under uniaxial stress a bar along the named direction with free sides, both by linear elasticity. Slopes are for the printed orientation under each equivalent plane or direction. The series takes at each sign the one that lowers the energy most, as if the defect could turn. The values hold only for the printed form and its copies under the host's symmetry. Any form on an unlike site or along an unlike bond (basal instead of along c, or the reverse) wasn't strained, though it can lie close in energy and have slopes of the other sign.", "notes": [], "host_crystal": {"space_group": "P6_3mc", "a_b_c_Å": {"HSE06": [3.185, 3.185, 5.178], "DD-r²SCAN": [3.171, 3.171, 5.157], "r²SCAN": [3.184, 3.184, 5.184]}, "volume_per_atom_Å3": {"HSE06": 11.37, "DD-r²SCAN": 11.23, "r²SCAN": 11.38}, "bulk_modulus_GPa": {"HSE06": 199, "DD-r²SCAN": 209, "r²SCAN": 196}, "elastic_constants_in_HSE06_GPa": {"C11": 368, "C12": 134, "C13": 96, "C33": 402, "C44": 101, "C66": 117}, "band_gap_eV": {"HSE06": 3.22, "DD-r²SCAN": 3.81, "r²SCAN": 2.37}, "gap_under_pressure_meV_per_GPa": {"HSE06": 38.6, "DD-r²SCAN": 37.6, "r²SCAN": 35.7, "G₀W₀": 46.2}}, "states": [{"charge": 0, "net_spin_μB": 0, "structure_in_HSE06": {"point_group_within_0.1_Å": "m", "in_words": "One Mg has 4 N at 1.96 to 2.12 Å and 1 Li at 2.29 Å, and lies 0.19 Å from a site of Ga, which in the perfect crystal has 4 neighbours at a mean 1.95 Å. One Li lies between the sites, with 3 N at 1.94 to 2.00 Å, 1 Mg at 2.29 Å and 5 Ga at 2.32 to 2.46 Å.", "nearest_atoms_Å": ["Mg -0.83 0.48 -0.63", "Li 0.83 -0.48 0.63", "N -0.67 0.39 1.49", "N -2.46 1.42 -1.20", "N 2.44 0.39 1.42", "N 0.88 -2.31 1.42", "N 0.96 1.34 -1.14", "N -0.68 -1.50 -1.14", "Ga 2.57 0.47 -0.59", "Ga 0.88 -2.46 -0.59", "Ga -0.77 -1.45 2.14", "Ga 0.87 1.39 2.14", "Ga 2.52 -1.46 2.12"]}, "Bader_charges_and_volumes_in_HSE06": "Mg +1.68 e and 5.0 Å³; Li +0.85 e and 2.6 Å³; the perfect host's Ga +1.69 e and 9.1 Å³; the perfect host's N -1.69 e and 13.7 Å³", "elastic_dipole_eV": {"HSE06": [9.5, 8.8, 6.7, 0.0, 0.0, -0.6], "DD-r²SCAN": [9.9, 9.2, 6.8, 0.0, 0.0, -0.6], "r²SCAN": [9.6, 8.9, 6.7, 0.0, 0.0, -0.6]}, "relaxation_volume_Å3": {"HSE06": 6.7, "DD-r²SCAN": 6.6, "r²SCAN": 6.9}, "slopes_of_the_formation_energy": {"meV_per_%_of_biaxial_strain": {"(0 0 1)": {"HSE06": -151, "DD-r²SCAN": -158, "r²SCAN": -154}}, "meV_per_%_of_strain_under_uniaxial_stress": {"[1 0 0], [0 1 0]": {"HSE06": -56, "DD-r²SCAN": -58, "r²SCAN": -57}, "[1 1 0]": {"HSE06": -42, "DD-r²SCAN": -43, "r²SCAN": -42}}}}], "agreement_of_the_methods": "Each of the defect's volumes and slopes has 3 methods. Of the 4 that aren't close to zero, they agree on every sign, and their range is a median 4% of the largest size.", "series_in_HSE06": {"hydrostatic_pressure": {"volume_change_%": [-1.5, 0.0, 1.5], "pressure_GPa": [3.09, 0.0, -2.88], "band_gap_eV": [3.341, 3.225, 3.11], "charge_0": {"change_in_formation_energy_meV": [125, 0, -124], "mean_distance_from_Mg_to_its_4_nearest_N_Å": [2.032, 2.045, 2.058], "mean_distance_from_Li_to_its_3_nearest_N_Å": [1.973, 1.978, 1.982]}}, "biaxial_strain_on_(0 0 1)": {"strain_%": [-2.0, -1.0, 0.0, 1.0, 2.0], "stress_GPa": [-9.77, -4.71, 0.0, 4.37, 8.4], "volume_change_per_unit_strain": 1.52, "band_gap_eV": [3.321, 3.282, 3.225, 3.094, 2.944], "charge_0": {"change_in_formation_energy_meV": [299, 150, 0, -151, -302], "mean_distance_from_Mg_to_its_4_nearest_N_Å": [2.019, 2.032, 2.045, 2.059, 2.074], "mean_distance_from_Li_to_its_3_nearest_N_Å": [1.938, 1.958, 1.978, 1.998, 2.016]}}, "uniaxial_stress_along_[1 0 0]_unless_another_is_named": {"strain_%": [-1.0, 0.0, 1.0], "stress_GPa": [-3.15, 0.0, 3.02], "volume_change_per_unit_strain": 0.52, "band_gap_eV": [3.206, 3.225, 3.166], "charge_0": {"direction": ["[1 1 0]", null, "[1 0 0]"], "change_in_formation_energy_meV": [41, 0, -57], "mean_distance_from_Mg_to_its_4_nearest_N_Å": [2.041, 2.045, 2.05], "mean_distance_from_Li_to_its_3_nearest_N_Å": [1.973, 1.978, 1.986]}}}, "run_times": ["HSE06 relaxation and search for lower states of the perfect supercell, in the DFT code (156 atoms): 30 s on one H200.", "HSE06 relaxation and search for lower states, in the DFT code (157 atoms): 31 s on one H100.", "HSE06 relaxations and searches for lower states under strain of the perfect supercell, in the DFT code, 3 runs (156 atoms): 46 to 88 s each on one H200.", "HSE06 relaxations and searches for lower states under strain of the perfect supercell, in the DFT code (156 atoms): 52 s on one H100.", "HSE06 relaxations and searches for lower states under strain, in the DFT code (157 atoms): 193 s on one H100.", "DD-r²SCAN relaxation and search for lower states of the perfect supercell, in the DFT code (156 atoms): 40 s on one H200.", "DD-r²SCAN relaxation and search for lower states, in the DFT code (157 atoms): 42 s on one H100.", "r²SCAN relaxation and search for lower states of the perfect supercell, in the DFT code (156 atoms): 181 s on 8 vCPUs (AMD EPYC).", "r²SCAN relaxation and search for lower states, in the DFT code (157 atoms): 184 s on 8 vCPUs (AMD EPYC 9755)."]}